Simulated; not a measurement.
{"formula": "La7ReBr12", "space_group": "R-3", "property": "magnetic ground state among collinear orders", "method": {"name": "r²SCAN+rVV10", "program": "dft", "known_error": "On oxides and halides that come out as metals without a U in our tests, it told rightly whether a magnet has a net moment or is an antiferromagnet in 25 of 44, and gave moments to 32 of 38 that have no magnetic order. Its competing phases and elements may have used any of our builds. Put on one zero, their energies agreed within 0.13 meV per atom in nine of ten, but about one magnetic run in fifty ended in another state."}, "notes": ["The moments are spins alone, and a site's is that within a sphere whose radius is about 0.4 of its atom's shortest bond.", "A label such as La2 counts that element's sites, in the structure's order.", "The values with spin–orbit coupling rest on a further run, with no atom moved and the spins started along c. All the others leave it out.", "Without a U, r²SCAN+rVV10 can turn an insulating oxide or halide with moments into a metal.", "r²SCAN+rVV10 can give a metal moments that are too large, or that the real one lacks, and can choose the wrong order."], "caution": "Some of these results are doubtful; see the notes after them.", "structure": {"cell": {"a": 15.384, "c": 42.064}, "sites": [["La", "6c", 0, 0, 0.1199], ["La", "6c", 0, 0, 0.3693], ["La", "18f", 0.0424, 0.166, 0.2114], ["La", "18f", 0.0431, 0.1663, 0.7108], ["La", "18f", 0.0439, 0.1669, 0.9617], ["La", "18f", 0.0444, 0.1678, 0.4614], ["Re", "3a", 0, 0, 0], ["Re", "3b", 0, 0, 0.5], ["Re", "6c", 0, 0, 0.2494], ["Br", "18f", 0.0206, 0.5838, 0.6666], ["Br", "18f", 0.0229, 0.585, 0.4161], ["Br", "18f", 0.0235, 0.5863, 0.9157], ["Br", "18f", 0.0239, 0.589, 0.1657], ["Br", "18f", 0.0455, 0.175, 0.837], ["Br", "18f", 0.0468, 0.1745, 0.5867], ["Br", "18f", 0.05, 0.1874, 0.085], ["Br", "18f", 0.0501, 0.1895, 0.3351]], "relaxed_in": "r²SCAN+rVV10", "starting_structure": "a guess, made by putting other elements into another crystal's structure, and relaxing or resizing it with learned potentials"}, "values": {"magnetic_order": "ferrimagnetic", "kind_of_order_is_decided_in_this_method": false, "net_moment_μB_per_formula_unit": 1.0, "magnetisation_T": 0.016, "site_moments_μB": {"La2": -0.16, "La3": 0.12, "La6": 0.14, "La4": 0.1, "La5": -0.12, "Re3": -0.1, "Re2": -0.11, "Re1": 0.1}, "spin_polarisation_at_fermi_level_percent": -89, "whole_band_gap_of_the_insulating_spin_eV": 0.46, "with_spin_orbit": {"sizes_of_spin_moments_μB": {"La": {"from": 0.02, "to": 0.15}}, "net_spin_moment_μB_per_formula_unit": 2.23}, "without_it_on_the_same_k_points": {"sizes_of_spin_moments_μB": {"La": {"from": 0.02, "to": 0.16}}, "net_spin_moment_μB_per_formula_unit": 1.0}, "list_of_orders": [{"order": "parallel spins (0.1 μB on La)", "energy_meV_per_magnetic_atom": -1.4}, {"order": "spins opposed in none of the La–La pairs at 4.25 Å, 2/3 at 4.62 Å and 2/3 at 6.21 Å", "energy_meV_per_magnetic_atom": 7.9}, {"order": "parallel spins", "energy_meV_per_magnetic_atom": 9.1}, {"order": "no moments", "energy_meV_per_magnetic_atom": 33}]}, "ground_state": {"method": "r²SCAN+rVV10", "program": "dft", "energy_above_hull_meV_per_atom": 29}, "notes_on_the_results": {"notes": ["By their coarse meshes of k-points, the list's energies can be several meV off.", "The polarisation is averaged over about 0.1 eV, and is negative since it favours the minority spin.", "The crystal's relaxation began in space group R-3 with 20 atoms in the primitive cell, and didn't keep that symmetry.", "The magnetic order is undecided, since the lowest states are too close to rank with confidence. One of them has a net moment of 2.0 μB per formula unit, and the values are for another. Spins are opposed in all of the La3–Re3 pairs at 2.80 Å and in all of the La5–Re1 pairs at 2.81 Å. The pairs that Br bridges at over 140° are La–Br–La at 6.20 Å (176 to 178°), half opposed.", "This is the lowest state, but for one that is told of below, found from 21 collinear starts. The list's distances and energies, per magnetic atom, are from rougher runs with fewer k-points, on the structure relaxed from parallel spins. With the two compared states relaxed and with the full k-points, the best other state whose large spins aren't parallel lies 10.4 meV per magnetic atom higher. One rougher run, whose opposed spins are slight within the atomic spheres, ended 4.0 meV per magnetic atom below parallel spins, and isn't counted among the other states. So parallel spins may lead by less or not at all. The atoms that count as magnetic here are 93% of the La and all of the Re.", "The La ions lie on a symmetry axis and, by a rough count from the net moment, may have their d level partly filled, and no run started from a Jahn–Teller distortion that alternates from ion to ion. So r²SCAN+rVV10 could have missed a gap that needs such a distortion, or an order of the orbitals or charges.", "It is a half-metal, with its gap in the majority spin. The polarisation's average reaches an edge of that gap, so the polarisation isn't a half-metal's 100% in the other spin, and the crystal may only be near one."]}}